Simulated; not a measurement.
{"material": "Fd-3m Si(100) on Fm-3m BaO(100)", "family": "junctions of semiconductors and insulators", "design": {"substrate": "BaO", "film": "Si", "fit": 1}, "method": "One abrupt interface between two stoichiometric slabs in vacuum, at 0 K, with the film strained to the substrate. Indices are on the axes of each space group's standard setting. Each crystal was relaxed beforehand in r²SCAN+rVV10 in VASP. The learned potential PET-MAD ranked its faces and endings, and with D3 chose the arrangement, and but for magnetic metals and some other magnets set the film's thinning and inner displacements and each slab's far face, which DFT holds as they are. r²SCAN+rVV10 in our DFT code (PAW, 480 eV, dipole correction) relaxed up to 6 Å on each side of the interface, and the same atoms of each slab alone, for up to three pairs of endings. The values are those of the pair with the highest work of separation less the cost of its two cuts, which is the potential's less what the bare slabs gain in DFT. Band edges are those of the unstrained bulk crystals in HSE06, plus any spin–orbit shift from r²SCAN in VASP, lined up by the atoms' potentials in each slab's middle, and followed to the interface along any field there.", "check_against_measurements": {"summary": "The valence offsets were compared with published measurements on 103 pairs, whatever face was measured, and the conduction offsets on 40, many of them derived from measured gaps. They were 0.91 and 0.93 eV off (root mean square). Half of the valence offsets were within 0.38 eV, but 19 missed by over 1 eV, and the worst by 3.9 eV. Sorted afterwards, those with a face that is said to be made neutral by a partly filled plane, or with a warning of a field, did no better than predicting no change, and those with a gap of over 6 eV were about 1.2 eV off. The work and the dipole are unchecked. About a fifth of the library was added after this comparison: most of its magnets, ordered alloys and semimetals, every crystal of over 24 atoms, and those with Pr, Nd or a noble gas.", "properties": {"valence offset": {"bar": "missed, with a mean error in a change of 0.92 eV, against a bar of 0.35 and 1.76 for predicting no change", "least_change_taken_as_resolved": "0.95 eV"}, "conduction offset": {"bar": "missed, with a mean error in a change of 0.70 eV, against a bar of 0.35 and 1.42 for predicting no change", "least_change_taken_as_resolved": "0.95 eV"}}}, "known_limit": "Our DFT code often warns that a k-mesh, which is shifted off Γ, lacks the crystal's symmetry. For 107 bulk crystals with that warning, the HSE06 gaps were within 0.1 eV of VASP's. Its effect on the slabs is untested.", "warnings": ["Nothing tests how far the two crystals would react in time, or whether this interface could be grown. Other faces, endings or oxygen contents can give very different values."], "caution": "Some of these results are doubtful; see the notes after them.", "substrate": {"formula": "BaO", "space_group": "Fm-3m", "lattice_lengths_A": [5.516, 5.516, 5.516], "face": "(100)", "cells_in_the_ending": 1, "outer_planes_before_relaxing": "BaO, BaO at 2.8 Å", "on_the_relaxed_bare_face": "each element's outermost atom lies at a depth of 0.0 Å for Ba and 0.1 Å for O", "hse06_gap_eV": 3.23, "r2scan_rvv10_gap_without_spin_orbit_coupling_eV": 2.27, "spin_orbit_coupling_included": true, "bare_ionisation_energy_eV": 4.07, "bare_electron_affinity_eV": 0.84}, "film": {"formula": "Si", "space_group": "Fd-3m", "lattice_lengths_A": [5.431, 5.431, 5.431], "face": "(100)", "cells_in_the_ending": 1, "outer_planes_before_relaxing": "Si, Si at 1.4 Å, Si at 2.7 Å", "note": "The lattice lengths are the unstrained crystal's, and the bare levels the strained film's.", "hse06_gap_eV": 1.12, "r2scan_rvv10_gap_without_spin_orbit_coupling_eV": 0.72, "spin_orbit_coupling_included": false, "bare_ionisation_energy_eV": 5.72, "bare_electron_affinity_eV": 4.6}, "fit": "1 cell of Si(100) on 1 of BaO(100), with [01-1] along [011], in 15.2 Å² and 33 atoms; the film is strained by +1.6% and +1.6% in the plane and −1.3% along its normal", "values": {"valence_offset_eV": 2.41, "conduction_offset_eV": 0.29, "work_of_separation_J_per_m2": 2.22, "shortest_distance_across_A": 1.75, "interface_dipole_eV": 4.06, "alignment": "staggered (type II), with the lower conduction edge in BaO and the higher valence edge in Si"}, "standard_errors": {}, "definitions": {"valence_offset_eV": "The film's valence edge less the substrate's.", "conduction_offset_eV": "The film's conduction edge less the substrate's.", "work_of_separation_J_per_m2": "The energy to part the interface into two relaxed slabs, with the film still strained.", "shortest_distance_across_A": "The shortest distance between an atom of the substrate and one of the film.", "interface_dipole_eV": "How far joining raises the film's levels against the substrate's, from where a common vacuum level puts them."}, "search": ["the learned potential PET-MAD, with D3's dispersion, relaxed 32 placings, and has a work of separation of 2.32 J/m² for this one", "BaO ends, before relaxing and in one cell of its face, in BaO, BaO at 2.8 Å", "Si ends, before relaxing and in one cell of its face, in Si, Si at 1.4 Å, Si at 2.7 Å", "the far face of Si, away from the interface, is capped with hydrogen, which the count of atoms includes"], "other_endings": [], "bonding": "shortest distance across 1.75 Å (Si–O, the film's atom first); contacts within 1.17 times their covalent radii and 0.7 Å of both atoms' shortest: Si–O 6.6 per nm² at 1.75 Å, Si–Ba 13.1 per nm² at 3.37–3.67 Å", "structure": {"cell_A": [[3.901, 0.0, 0.0], [0.0, 3.901, 0.0], [0.0, 0.0, 56.0]], "symbols": "Ba O Ba O Ba O Ba O Ba O Ba O Ba O Si Si Si Si Si Si Si Si Si Si Si Si Si Si Si Si Si H H", "substrate_atoms": 14, "positions_from_the_learned_potential_A": [[3.9, 3.9, 7.56], [1.95, 1.94, 7.7], [1.95, 1.95, 10.29], [3.89, 0.0, 10.23], [-0.0, 3.9, 13.07], [1.95, 1.95, 13.07], [1.95, 1.95, 15.82], [-0.0, 3.9, 15.82], [0.0, -0.0, 18.58], [1.95, 1.95, 18.58], [1.95, 1.95, 21.29], [0.0, 3.89, 21.4], [0.0, 3.84, 24.11], [1.95, 2.0, 24.12], [1.66, 2.22, 47.08], [1.98, 0.27, 45.81], [0.03, 0.26, 44.47], [3.9, 2.21, 43.13], [1.95, 2.21, 41.79], [1.95, 0.26, 40.45], [3.9, 0.26, 39.11], [3.9, 2.21, 37.77], [1.95, 2.21, 36.43], [1.95, 0.26, 35.09], [3.9, 0.26, 33.75], [3.9, 2.21, 32.41], [1.95, 2.21, 31.08], [1.95, 0.26, 29.74], [0.0, 0.28, 28.41], [0.01, 2.22, 27.06], [1.95, 1.7, 25.84], [2.26, 2.21, 48.44], [0.2, 2.22, 47.33]], "relaxed_positions_A": [[3.9, 3.9, 7.56], [1.95, 1.94, 7.7], [1.95, 1.95, 10.29], [3.89, 0.0, 10.23], [0.0, 3.9, 13.07], [1.95, 1.95, 13.07], [1.95, 1.95, 15.82], [0.0, 3.9, 15.82], [0.0, 0.0, 18.58], [1.95, 1.95, 18.58], [1.95, 1.95, 21.33], [0.0, 3.9, 21.3], [0.0, 3.87, 24.08], [1.95, 2.08, 24.09], [1.67, 2.19, 47.06], [1.98, 0.24, 45.79], [0.03, 0.23, 44.45], [3.9, 2.18, 43.11], [1.95, 2.18, 41.77], [1.95, 0.23, 40.43], [3.9, 0.23, 39.09], [3.9, 2.18, 37.75], [1.95, 2.18, 36.41], [1.95, 0.23, 35.07], [3.9, 0.23, 33.73], [3.9, 2.18, 32.39], [1.95, 2.18, 31.05], [1.95, 0.23, 29.7], [0.0, 0.25, 28.36], [0.0, 2.2, 27.01], [1.95, 1.6, 25.78], [2.26, 2.19, 48.42], [0.2, 2.19, 47.3]], "largest_force_eV_per_A": 0.071}, "notes_on_the_results": {"warnings": ["Alone, the slab of Si has states deep in its gap, as a face that isn't fully reconstructed does. Its bare levels, the dipole and the work may therefore be far from a real surface's, and so may the line-up where the crystals hardly bond."]}, "run_times": ["structure search with the learned potential PET-MAD and D3 (33 atoms): 83 s on 16 vCPUs (Intel Xeon).", "r²SCAN+rVV10 potentials and edges of a bulk crystal in our DFT code, 2 runs (2 atoms): 4 to 5 s each on 16 vCPUs (AMD EPYC, Intel Xeon).", "HSE06 band edges of a bulk crystal in our DFT code, 2 runs (2 atoms): 5 to 6 s each on 16 vCPUs (AMD EPYC, Intel Xeon).", "r²SCAN+rVV10 relaxation of a slab in our DFT code, 3 runs (14 to 33 atoms): 14 to 56 s each on 16 vCPUs (AMD EPYC).", "r²SCAN+rVV10 single point of a slab in our DFT code, 3 runs (14 to 33 atoms): 7 to 25 s each on 16 vCPUs (AMD EPYC)."]}